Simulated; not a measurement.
{"formula": "Ba3Cu2In9", "space_group": "Immm", "property": "Bader charges", "method": {"name": "r²SCAN, with Bader's analysis of the density", "program": "our DFT code", "known_error": "In our tests on over 100 crystals, our DFT code's and VASP's mean charges of an element differed by 0.01 e in the median, and by about 0.3 e at most, in perchlorates, where our DFT code's match a calculation with all the electrons."}, "notes": ["Sites are numbered by element in the order of the structure's list, and are given only where an element's atoms differ by 0.05 e or more.", "A Bader charge is not an oxidation state: in a salt it's usually smaller, and in an alloy it also counts how the atoms share the space.", "Our own script averages the atoms' charges, and gives any maximum of the density on a bond between two like atoms of a non-metal or metalloid to those atoms.", "Electrons between the atoms, as in an electride, count as an atom's unless the density has a maximum there."], "values": {"mean_charges_e": {"Ba": 1.18, "Cu": -0.33, "In": -0.32}, "charges_of_unlike_sites_e": {"In1": -0.33, "In2": -0.26, "In3": -0.37}, "mean_basin_volumes_Å3": {"Ba": 27.9, "Cu": 20.8, "In": 28.8}}, "structure": {"cell": {"a": 4.935, "b": 11.103, "c": 14.036}, "sites": [["Ba", "2a", 0, 0, 0], ["Ba", "4i", 0, 0, 0.3103], ["Cu", "4h", 0, 0.2213, 0.5], ["In", "2d", 0.5, 0, 0.5], ["In", "8l", 0, 0.2817, 0.1302], ["In", "8l", 0, 0.3618, 0.3425]], "relaxed_in": "r²SCAN", "starting_structure": "a guess, made by putting other elements into a known structure and scaling its cell"}, "ground_state": {"method": "r²SCAN", "program": "our DFT code", "energy_above_hull_meV_per_atom": 107, "magnetic_order": "none"}, "run_times": {"this_property": ["Our DFT code, r²SCAN single point with Bader charges (14 atoms, 288 k-points): 21 s on 16 vCPUs (AMD EPYC)."]}}